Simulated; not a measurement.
{"material": "Fd-3m Si(110) on Pbca HfO₂(010)", "family": "junctions of semiconductors and insulators", "design": {"substrate": "HfO2 Pbca", "film": "Si", "fit": 1}, "method": "One abrupt interface between two stoichiometric slabs in vacuum, at 0 K, with the film strained to the substrate. Indices are on the axes of each space group's standard setting. Each crystal was relaxed beforehand in r²SCAN+rVV10 in VASP. The learned potential PET-MAD ranked its faces and endings, and with D3 chose the arrangement, and but for magnetic metals and some other magnets set the film's thinning and inner displacements and each slab's far face, which DFT holds as they are. r²SCAN+rVV10 in our DFT code (PAW, 480 eV, dipole correction) relaxed up to 6 Å on each side of the interface, and the same atoms of each slab alone, for up to three pairs of endings. The values are those of the pair with the highest work of separation less the cost of its two cuts, which is the potential's less what the bare slabs gain in DFT. Band edges are those of the unstrained bulk crystals in HSE06, plus any spin–orbit shift from r²SCAN in VASP, lined up by the atoms' potentials in each slab's middle, and followed to the interface along any field there.", "check_against_measurements": {"summary": "The valence offsets were compared with published measurements on 103 pairs, whatever face was measured, and the conduction offsets on 40, many of them derived from measured gaps. They were 0.91 and 0.93 eV off (root mean square). Half of the valence offsets were within 0.38 eV, but 19 missed by over 1 eV, and the worst by 3.9 eV. Sorted afterwards, those with a face that is said to be made neutral by a partly filled plane, or with a warning of a field, did no better than predicting no change, and those with a gap of over 6 eV were about 1.2 eV off. The work and the dipole are unchecked. About a fifth of the library was added after this comparison: most of its magnets, ordered alloys and semimetals, every crystal of over 24 atoms, and those with Pr, Nd or a noble gas.", "properties": {"valence offset": {"bar": "missed, with a mean error in a change of 0.92 eV, against a bar of 0.35 and 1.76 for predicting no change", "least_change_taken_as_resolved": "0.95 eV"}, "conduction offset": {"bar": "missed, with a mean error in a change of 0.70 eV, against a bar of 0.35 and 1.42 for predicting no change", "least_change_taken_as_resolved": "0.95 eV"}}}, "known_limit": "Our DFT code often warns that a k-mesh, which is shifted off Γ, lacks the crystal's symmetry. For 107 bulk crystals with that warning, the HSE06 gaps were within 0.1 eV of VASP's. Its effect on the slabs is untested.", "warnings": ["Nothing tests how far the two crystals would react in time, or whether this interface could be grown. Other faces, endings or oxygen contents can give very different values."], "caution": "Some of these results are doubtful; see the notes after them.", "substrate": {"formula": "HfO2", "space_group": "Pbca", "lattice_lengths_A": [5.037, 9.968, 5.214], "face": "(010)", "cells_in_the_ending": 1, "outer_planes_before_relaxing": "O₂, Hf₂ at 0.9 Å, O₂ at 1.8 Å, O₂ at 2.3 Å", "on_the_relaxed_bare_face": "each element's outermost atom lies at a depth of 0.0 Å for O and 1.0 Å for Hf", "hse06_gap_eV": 6.01, "r2scan_rvv10_gap_without_spin_orbit_coupling_eV": 4.88, "spin_orbit_coupling_included": true, "bare_ionisation_energy_eV": 8.65, "bare_electron_affinity_eV": 2.64}, "film": {"formula": "Si", "space_group": "Fd-3m", "lattice_lengths_A": [5.431, 5.431, 5.431], "face": "(110)", "cells_in_the_ending": 1, "outer_planes_before_relaxing": "Si₂, Si₂ at 1.9 Å", "note": "The lattice lengths are the unstrained crystal's, and the bare levels the strained film's.", "hse06_gap_eV": 1.12, "r2scan_rvv10_gap_without_spin_orbit_coupling_eV": 0.72, "spin_orbit_coupling_included": false, "bare_ionisation_energy_eV": 5.47, "bare_electron_affinity_eV": 4.35}, "fit": "4 cells of Si(110) on 3 of HfO₂(010), with [001] along [001], in 78.8 Å² and 248 atoms; the film is strained by −1.6% and −4.0% in the plane and +2.1% along its normal", "values": {"valence_offset_eV": 4.34, "conduction_offset_eV": -0.55, "work_of_separation_J_per_m2": 2.03, "shortest_distance_across_A": 1.7, "interface_dipole_eV": 1.16, "alignment": "straddling (type I), with the lower conduction edge in Si and the higher valence edge in Si"}, "standard_errors": {}, "definitions": {"valence_offset_eV": "The film's valence edge less the substrate's.", "conduction_offset_eV": "The film's conduction edge less the substrate's.", "work_of_separation_J_per_m2": "The energy to part the interface into two relaxed slabs, with the film still strained.", "shortest_distance_across_A": "The shortest distance between an atom of the substrate and one of the film.", "interface_dipole_eV": "How far joining raises the film's levels against the substrate's, from where a common vacuum level puts them."}, "search": ["the learned potential PET-MAD, with D3's dispersion, relaxed 32 placings, and has a work of separation of 2.24 J/m² for this one", "HfO₂ ends, before relaxing and in one cell of its face, in O₂, Hf₂ at 0.9 Å, O₂ at 1.8 Å, O₂ at 2.3 Å", "Si ends, before relaxing and in one cell of its face, in Si₂, Si₂ at 1.9 Å", "the far face of Si, away from the interface, is capped with hydrogen, which the count of atoms includes"], "other_endings": [], "bonding": "shortest distance across 1.70 Å (Si–O, the film's atom first); contacts within 1.17 times their covalent radii and 0.7 Å of both atoms' shortest: Si–O 5.1 per nm² at 1.70–1.76 Å, Si–Hf 7.6 per nm² at 2.76–3.09 Å", "structure": {"cell_A": [[0.0, 5.214, 0.0], [-15.111, 0.0, 0.0], [0.0, 0.0, 57.6]], "symbols": "O O Hf Hf O O O O Hf Hf O O O O Hf Hf O O O O Hf Hf O O O O Hf Hf O O O O Hf Hf O O O O Hf Hf O O O O Hf Hf O O O O Hf Hf O O O O Hf Hf O O O O Hf Hf O O O O Hf Hf O O O O Hf Hf O O O O Hf Hf O O O O Hf Hf O O O O Hf Hf O O O O Hf Hf O O O O Hf Hf O O O O Hf Hf O O O O Hf Hf O O O O Hf Hf O O O O Hf Hf O O O O Hf Hf O O O O Hf Hf O O Si Si Si Si Si Si Si Si Si Si Si Si Si Si Si Si Si Si Si Si Si Si Si Si H H Si Si Si Si Si Si Si Si Si Si Si Si Si Si Si Si Si Si Si Si Si Si Si Si H H Si Si Si Si Si Si Si Si Si Si Si Si Si Si Si Si Si Si Si Si Si Si Si Si H H Si Si Si Si Si Si Si Si Si Si Si Si Si Si Si Si Si Si Si Si Si Si Si Si H H", "substrate_atoms": 144, "positions_from_the_learned_potential_A": [[-5.5, 4.41, 7.1], [-8.02, 3.42, 7.1], [-6.38, 2.94, 8.11], [-8.9, 4.88, 8.11], [-7.59, 1.2, 8.92], [-10.11, 1.41, 8.92], [-7.52, 3.92, 9.53], [-5.0, 3.9, 9.53], [-8.8, 2.38, 10.37], [-6.28, 0.23, 10.37], [-9.44, 0.66, 11.31], [-6.92, 1.95, 11.31], [-6.9, 4.57, 12.12], [-9.42, 3.25, 12.12], [-6.27, 2.79, 13.06], [-8.79, 5.03, 13.06], [-5.05, 1.24, 13.98], [-7.57, 1.36, 13.98], [-10.06, 3.97, 14.45], [-7.54, 3.85, 14.45], [-8.84, 2.42, 15.36], [-6.33, 0.18, 15.36], [-8.22, 0.64, 16.3], [-5.7, 1.96, 16.3], [-5.7, 4.57, 17.11], [-8.22, 3.25, 17.11], [-6.33, 2.79, 18.05], [-8.84, 5.03, 18.05], [-7.54, 1.24, 18.96], [-10.06, 1.36, 18.96], [-7.57, 3.97, 19.43], [-5.05, 3.85, 19.43], [-8.79, 2.42, 20.35], [-6.27, 0.18, 20.35], [-9.46, 0.68, 21.33], [-6.93, 1.94, 21.31], [-6.93, 4.53, 22.07], [-9.47, 3.27, 22.15], [-6.22, 2.78, 22.99], [-8.79, 5.04, 23.01], [-5.0, 1.22, 24.04], [-7.5, 1.3, 23.88], [-10.04, 4.11, 24.54], [-7.48, 3.87, 24.34], [-8.69, 2.45, 25.22], [-6.39, 0.18, 25.41], [-7.72, 1.19, 26.36], [-5.19, 1.53, 26.56], [-0.46, 4.41, 7.1], [-2.98, 3.42, 7.1], [-1.35, 2.94, 8.11], [-3.86, 4.88, 8.11], [-2.55, 1.2, 8.92], [-5.07, 1.41, 8.92], [-2.48, 3.92, 9.53], [-15.07, 3.9, 9.53], [-3.77, 2.38, 10.37], [-1.25, 0.23, 10.37], [-4.4, 0.66, 11.31], [-1.88, 1.95, 11.31], [-1.86, 4.57, 12.12], [-4.38, 3.25, 12.12], [-1.23, 2.79, 13.06], [-3.75, 5.03, 13.06], [-0.01, 1.24, 13.98], [-2.53, 1.36, 13.98], [-5.02, 3.97, 14.45], [-2.51, 3.85, 14.45], [-3.81, 2.42, 15.36], [-1.29, 0.18, 15.36], [-3.18, 0.64, 16.3], [-0.66, 1.96, 16.3], [-0.66, 4.57, 17.11], [-3.18, 3.25, 17.11], [-1.29, 2.79, 18.05], [-3.81, 5.03, 18.05], [-2.51, 1.24, 18.96], [-5.02, 1.36, 18.96], [-2.53, 3.97, 19.43], [-0.01, 3.85, 19.43], [-3.75, 2.42, 20.35], [-1.23, 0.18, 20.35], [-4.41, 0.67, 21.38], [-1.91, 1.92, 21.34], [-1.89, 4.53, 22.11], [-4.38, 3.25, 22.14], [-1.2, 2.76, 23.0], [-3.73, 4.99, 23.06], [-15.07, 1.3, 24.07], [-2.47, 1.22, 24.09], [-4.95, 3.87, 24.57], [-2.44, 3.74, 24.45], [-3.75, 2.33, 25.31], [-1.23, 0.07, 25.41], [-2.93, 0.13, 26.57], [-0.8, 1.88, 26.35], [-10.54, 4.41, 7.1], [-13.05, 3.42, 7.1], [-11.42, 2.94, 8.11], [-13.94, 4.88, 8.11], [-12.63, 1.2, 8.92], [-0.03, 1.41, 8.92], [-12.55, 3.92, 9.53], [-10.04, 3.9, 9.53], [-13.84, 2.38, 10.37], [-11.32, 0.23, 10.37], [-14.48, 0.66, 11.31], [-11.96, 1.95, 11.31], [-11.94, 4.57, 12.12], [-14.46, 3.25, 12.12], [-11.3, 2.79, 13.06], [-13.82, 5.03, 13.06], [-10.09, 1.24, 13.98], [-12.6, 1.36, 13.98], [-15.1, 3.97, 14.45], [-12.58, 3.85, 14.45], [-13.88, 2.42, 15.36], [-11.36, 0.18, 15.36], [-13.25, 0.64, 16.3], [-10.74, 1.96, 16.3], [-10.74, 4.57, 17.11], [-13.25, 3.25, 17.11], [-11.36, 2.79, 18.05], [-13.88, 5.03, 18.05], [-12.58, 1.24, 18.96], [-15.1, 1.36, 18.96], [-12.6, 3.97, 19.43], [-10.09, 3.85, 19.43], [-13.82, 2.42, 20.35], [-11.3, 0.18, 20.35], [-14.51, 0.7, 21.36], [-11.98, 1.94, 21.39], [-11.95, 4.59, 22.16], [-14.45, 3.29, 22.12], [-11.32, 2.85, 23.08], [-13.79, 5.08, 23.04], [-10.05, 1.37, 24.04], [-12.58, 1.39, 24.11], [-15.1, 4.01, 24.35], [-12.58, 3.95, 24.61], [-13.96, 2.54, 25.33], [-11.29, 0.36, 25.48], [-12.8, 1.56, 26.67], [-10.15, 1.78, 26.58], [-1.59, 1.32, 49.33], [-3.48, 5.2, 49.33], [-3.48, 3.93, 47.37], [-1.59, 2.58, 47.37], [-1.6, 1.31, 45.42], [-3.48, 5.2, 45.42], [-3.49, 3.92, 43.47], [-1.6, 2.58, 43.47], [-1.6, 1.31, 41.51], [-3.49, 5.19, 41.51], [-3.49, 3.92, 39.55], [-1.6, 2.58, 39.55], [-1.6, 1.31, 37.59], [-3.49, 5.19, 37.59], [-3.49, 3.92, 35.63], [-1.6, 2.58, 35.63], [-1.6, 1.31, 33.67], [-3.49, 5.19, 33.67], [-3.48, 3.89, 31.7], [-1.59, 2.57, 31.69], [-1.58, 1.33, 29.69], [-3.43, 5.13, 29.72], [-3.34, 4.06, 27.62], [-1.36, 2.67, 27.77], [-1.59, 2.25, 50.5], [-3.48, 4.26, 50.5], [-5.37, 1.32, 49.33], [-7.26, 5.2, 49.33], [-7.26, 3.93, 47.37], [-5.37, 2.58, 47.37], [-5.37, 1.31, 45.42], [-7.26, 5.2, 45.42], [-7.26, 3.92, 43.47], [-5.38, 2.58, 43.47], [-5.38, 1.31, 41.51], [-7.26, 5.19, 41.51], [-7.26, 3.92, 39.55], [-5.38, 2.58, 39.55], [-5.38, 1.31, 37.59], [-7.26, 5.19, 37.59], [-7.26, 3.92, 35.63], [-5.38, 2.58, 35.63], [-5.38, 1.31, 33.67], [-7.26, 5.19, 33.67], [-7.24, 3.95, 31.66], [-5.38, 2.56, 31.69], [-5.33, 1.26, 29.75], [-7.27, 5.14, 29.6], [-7.36, 3.81, 27.64], [-5.4, 2.62, 27.85], [-5.37, 2.25, 50.5], [-7.25, 4.26, 50.5], [-9.15, 1.32, 49.33], [-11.04, 5.2, 49.33], [-11.04, 3.93, 47.37], [-9.15, 2.58, 47.37], [-9.15, 1.31, 45.42], [-11.04, 5.2, 45.42], [-11.04, 3.92, 43.47], [-9.15, 2.58, 43.47], [-9.15, 1.31, 41.51], [-11.04, 5.19, 41.51], [-11.04, 3.92, 39.55], [-9.15, 2.58, 39.55], [-9.15, 1.31, 37.59], [-11.04, 5.19, 37.59], [-11.04, 3.92, 35.63], [-9.15, 2.58, 35.63], [-9.15, 1.31, 33.67], [-11.04, 5.19, 33.67], [-11.03, 3.91, 31.75], [-9.12, 2.6, 31.72], [-9.15, 1.28, 29.81], [-11.09, 0.04, 29.88], [-11.15, 4.19, 27.86], [-9.51, 2.63, 27.95], [-9.15, 2.25, 50.5], [-11.03, 4.26, 50.5], [-12.93, 1.32, 49.33], [-14.81, 5.2, 49.33], [-14.81, 3.93, 47.37], [-12.93, 2.58, 47.37], [-12.93, 1.31, 45.42], [-14.82, 5.2, 45.42], [-14.82, 3.92, 43.47], [-12.93, 2.58, 43.47], [-12.93, 1.31, 41.51], [-14.82, 5.19, 41.51], [-14.82, 3.92, 39.55], [-12.93, 2.58, 39.55], [-12.93, 1.31, 37.59], [-14.82, 5.19, 37.59], [-14.82, 3.92, 35.63], [-12.93, 2.58, 35.63], [-12.93, 1.31, 33.67], [-14.82, 5.19, 33.67], [-14.85, 3.95, 31.69], [-12.96, 2.66, 31.8], [-12.96, 1.38, 29.91], [-14.79, 0.02, 29.72], [-14.75, 4.19, 27.64], [-12.88, 2.67, 28.0], [-12.93, 2.25, 50.5], [-14.81, 4.26, 50.5]], "relaxed_positions_A": [[-5.5, 4.41, 7.1], [-8.02, 3.42, 7.1], [-6.38, 2.94, 8.11], [-8.9, 4.88, 8.11], [-7.59, 1.2, 8.92], [-10.11, 1.41, 8.92], [-7.52, 3.92, 9.53], [-5.0, 3.9, 9.53], [-8.8, 2.38, 10.37], [-6.28, 0.23, 10.37], [-9.44, 0.66, 11.31], [-6.92, 1.95, 11.31], [-6.9, 4.57, 12.12], [-9.42, 3.25, 12.12], [-6.27, 2.79, 13.06], [-8.79, 5.03, 13.06], [-5.05, 1.24, 13.98], [-7.57, 1.36, 13.98], [-10.06, 3.97, 14.45], [-7.54, 3.85, 14.45], [-8.84, 2.42, 15.36], [-6.33, 0.18, 15.36], [-8.22, 0.64, 16.3], [-5.7, 1.96, 16.3], [-5.7, 4.57, 17.11], [-8.22, 3.25, 17.11], [-6.33, 2.79, 18.05], [-8.84, 5.03, 18.05], [-7.54, 1.24, 18.96], [-10.06, 1.36, 18.96], [-7.57, 3.97, 19.43], [-5.05, 3.85, 19.43], [-8.79, 2.42, 20.35], [-6.27, 0.18, 20.35], [-9.43, 0.65, 21.29], [-6.9, 1.96, 21.25], [-6.92, 4.53, 22.05], [-9.46, 3.26, 22.11], [-6.21, 2.77, 23.0], [-8.79, 5.03, 23.03], [-5.01, 1.24, 23.99], [-7.5, 1.3, 23.83], [-10.08, 4.07, 24.5], [-7.54, 3.82, 24.32], [-8.69, 2.37, 25.22], [-6.36, 0.11, 25.42], [-7.91, 0.91, 26.26], [-5.36, 1.51, 26.5], [-0.46, 4.41, 7.1], [-2.98, 3.42, 7.1], [-1.35, 2.94, 8.11], [-3.86, 4.88, 8.11], [-2.55, 1.2, 8.92], [-5.07, 1.41, 8.92], [-2.48, 3.92, 9.53], [-15.07, 3.9, 9.53], [-3.77, 2.38, 10.37], [-1.25, 0.23, 10.37], [-4.4, 0.66, 11.31], [-1.88, 1.95, 11.31], [-1.86, 4.57, 12.12], [-4.38, 3.25, 12.12], [-1.23, 2.79, 13.06], [-3.75, 5.03, 13.06], [-0.01, 1.24, 13.98], [-2.53, 1.36, 13.98], [-5.02, 3.97, 14.45], [-2.51, 3.85, 14.45], [-3.81, 2.42, 15.36], [-1.29, 0.18, 15.36], [-3.18, 0.64, 16.3], [-0.66, 1.96, 16.3], [-0.66, 4.57, 17.11], [-3.18, 3.25, 17.11], [-1.29, 2.79, 18.05], [-3.81, 5.03, 18.05], [-2.51, 1.24, 18.96], [-5.02, 1.36, 18.96], [-2.53, 3.97, 19.43], [-0.01, 3.85, 19.43], [-3.75, 2.42, 20.35], [-1.23, 0.18, 20.35], [-4.39, 0.65, 21.31], [-1.84, 1.97, 21.24], [-1.87, 4.55, 22.07], [-4.36, 3.25, 22.08], [-1.24, 2.8, 23.0], [-3.75, 5.0, 23.07], [-15.07, 1.31, 24.04], [-2.46, 1.3, 23.87], [-5.03, 3.91, 24.43], [-2.49, 3.8, 24.43], [-3.75, 2.31, 25.34], [-1.3, 0.18, 25.39], [-2.91, 0.78, 26.29], [-0.66, 1.9, 26.36], [-10.54, 4.41, 7.1], [-13.05, 3.42, 7.1], [-11.42, 2.94, 8.11], [-13.94, 4.88, 8.11], [-12.63, 1.2, 8.92], [-0.03, 1.41, 8.92], [-12.55, 3.92, 9.53], [-10.04, 3.9, 9.53], [-13.84, 2.38, 10.37], [-11.32, 0.23, 10.37], [-14.48, 0.66, 11.31], [-11.96, 1.95, 11.31], [-11.94, 4.57, 12.12], [-14.46, 3.25, 12.12], [-11.3, 2.79, 13.06], [-13.82, 5.03, 13.06], [-10.09, 1.24, 13.98], [-12.6, 1.36, 13.98], [-15.1, 3.97, 14.45], [-12.58, 3.85, 14.45], [-13.88, 2.42, 15.36], [-11.36, 0.18, 15.36], [-13.25, 0.64, 16.3], [-10.74, 1.96, 16.3], [-10.74, 4.57, 17.11], [-13.25, 3.25, 17.11], [-11.36, 2.79, 18.05], [-13.88, 5.03, 18.05], [-12.58, 1.24, 18.96], [-15.1, 1.36, 18.96], [-12.6, 3.97, 19.43], [-10.09, 3.85, 19.43], [-13.82, 2.42, 20.35], [-11.3, 0.18, 20.35], [-14.47, 0.67, 21.31], [-11.94, 1.96, 21.34], [-11.94, 4.6, 22.14], [-14.4, 3.27, 22.1], [-11.32, 2.85, 23.09], [-13.81, 5.08, 23.05], [-10.06, 1.34, 24.01], [-12.59, 1.4, 24.07], [-15.13, 4.02, 24.33], [-12.61, 3.96, 24.57], [-13.99, 2.55, 25.3], [-11.31, 0.35, 25.48], [-12.84, 1.5, 26.63], [-10.21, 1.74, 26.55], [-1.65, 1.13, 49.35], [-3.54, 5.01, 49.35], [-3.54, 3.74, 47.39], [-1.65, 2.4, 47.39], [-1.65, 1.13, 45.44], [-3.54, 5.01, 45.44], [-3.54, 3.73, 43.49], [-1.65, 2.4, 43.49], [-1.65, 1.13, 41.53], [-3.54, 5.01, 41.53], [-3.54, 3.73, 39.57], [-1.65, 2.4, 39.57], [-1.65, 1.13, 37.61], [-3.54, 5.01, 37.61], [-3.54, 3.73, 35.65], [-1.65, 2.4, 35.65], [-1.65, 1.13, 33.69], [-3.54, 5.01, 33.69], [-3.52, 3.72, 31.69], [-1.65, 2.37, 31.7], [-1.62, 1.13, 29.69], [-3.48, 4.94, 29.67], [-3.54, 3.63, 27.75], [-1.42, 2.54, 27.82], [-1.65, 2.07, 50.52], [-3.53, 4.08, 50.52], [-5.42, 1.13, 49.35], [-7.31, 5.01, 49.35], [-7.31, 3.74, 47.39], [-5.43, 2.4, 47.39], [-5.43, 1.13, 45.44], [-7.32, 5.01, 45.44], [-7.32, 3.73, 43.49], [-5.43, 2.4, 43.49], [-5.43, 1.13, 41.53], [-7.32, 5.01, 41.53], [-7.32, 3.73, 39.57], [-5.43, 2.4, 39.57], [-5.43, 1.13, 37.61], [-7.32, 5.01, 37.61], [-7.32, 3.73, 35.65], [-5.43, 2.4, 35.65], [-5.43, 1.13, 33.69], [-7.32, 5.01, 33.69], [-7.32, 3.73, 31.7], [-5.43, 2.36, 31.7], [-5.45, 0.93, 29.81], [-7.4, 4.89, 29.65], [-7.32, 3.63, 27.64], [-5.45, 2.3, 28.0], [-5.42, 2.07, 50.52], [-7.31, 4.08, 50.52], [-9.2, 1.13, 49.35], [-11.09, 5.01, 49.35], [-11.09, 3.74, 47.39], [-9.2, 2.4, 47.39], [-9.2, 1.13, 45.44], [-11.09, 5.01, 45.44], [-11.1, 3.73, 43.49], [-9.21, 2.4, 43.49], [-9.21, 1.13, 41.53], [-11.1, 5.01, 41.53], [-11.1, 3.73, 39.57], [-9.21, 2.4, 39.57], [-9.21, 1.13, 37.61], [-11.1, 5.01, 37.61], [-11.1, 3.73, 35.65], [-9.21, 2.4, 35.65], [-9.21, 1.13, 33.69], [-11.1, 5.01, 33.69], [-11.08, 3.76, 31.75], [-9.2, 2.41, 31.75], [-9.2, 1.15, 29.79], [-11.15, -0.07, 29.88], [-11.2, 4.09, 27.85], [-9.52, 2.54, 27.95], [-9.2, 2.07, 50.52], [-11.09, 4.08, 50.52], [-12.98, 1.13, 49.35], [-14.87, 5.01, 49.35], [-14.87, 3.74, 47.39], [-12.98, 2.4, 47.39], [-12.98, 1.13, 45.44], [-14.87, 5.01, 45.44], [-14.87, 3.73, 43.49], [-12.98, 2.4, 43.49], [-12.99, 1.13, 41.53], [-14.87, 5.01, 41.53], [-14.87, 3.73, 39.57], [-12.98, 2.4, 39.57], [-12.99, 1.13, 37.61], [-14.87, 5.01, 37.61], [-14.87, 3.73, 35.65], [-12.98, 2.4, 35.65], [-12.99, 1.13, 33.69], [-14.87, 5.01, 33.69], [-14.9, 3.76, 31.73], [-13.0, 2.5, 31.83], [-13.01, 1.27, 29.92], [-14.81, -0.14, 29.8], [-14.82, 4.09, 27.7], [-12.94, 2.57, 28.0], [-12.98, 2.07, 50.52], [-14.86, 4.08, 50.52]], "largest_force_eV_per_A": 0.054}, "notes_on_the_results": {"warnings": ["Alone, the slab of Si has states deep in its gap, as a face that isn't fully reconstructed does. Its bare levels, the dipole and the work may therefore be far from a real surface's, and so may the line-up where the crystals hardly bond."]}, "run_times": ["structure search with the learned potential PET-MAD and D3 (248 atoms): 452 s on 16 vCPUs (Intel Xeon).", "r²SCAN+rVV10 potentials and edges of a bulk crystal in our DFT code, 2 runs (2 to 24 atoms): 5 to 12 s each on 16 vCPUs (Intel Xeon).", "HSE06 band edges of a bulk crystal in our DFT code (24 atoms): 25 s on 60 vCPUs (AMD EPYC).", "HSE06 band edges of a bulk crystal in our DFT code (2 atoms): 6 s on 16 vCPUs (Intel Xeon).", "r²SCAN+rVV10 relaxation of a slab in our DFT code, 3 runs (104 to 248 atoms): 75 to 3,773 s each on 16 vCPUs (AMD EPYC, Intel Xeon).", "r²SCAN+rVV10 single point of a slab in our DFT code, 3 runs (104 to 248 atoms): 30 to 428 s each on 16 vCPUs (AMD EPYC)."]}